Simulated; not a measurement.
{"formula": "Y8CuIn3", "space_group": "P6_3mc", "property": "magnetic ground state among collinear orders", "method": {"name": "r²SCAN", "program": "dft", "known_error": "On metals with no moment on V to Ni or in an f shell in our tests, it told rightly whether a magnet has a net moment or is an antiferromagnet in 4 of 7, gave moments to 7 of 18 that have no magnetic order, and made weak magnets' moments several times too large. Its competing phases and elements may have used any of our builds. Put on one zero, their energies agreed within 0.13 meV per atom in nine of ten, but about one magnetic run in fifty ended in another state."}, "notes": ["The moments are spins alone, and a site's is that within a sphere whose radius is about 0.4 of its atom's shortest bond.", "A label such as Y1 counts that element's sites, in the structure's order.", "r²SCAN can give a metal moments that are too large, or that the real one lacks, and can choose the wrong order."], "caution": "Some of these results are doubtful; see the notes after them.", "values": {"magnetic_order": "antiferromagnetic", "kind_of_order_is_decided_in_this_method": false, "net_moment_μB_per_formula_unit": 0.0, "site_moments_μB": {"Y1": [0.32, -0.32], "Y3": [0.08, -0.08], "Y4": [0.09, -0.09, 0.0], "In": [0.03, -0.03]}, "list_of_orders": [{"order": "the ground state's order (spins opposed in none of the Y1–Y1 pairs at 3.44 Å and 2/3 at 10.56 Å)", "energy_meV_per_magnetic_atom": -1.7}, {"order": "parallel spins", "energy_meV_per_magnetic_atom": 0}, {"order": "spins opposed in half of the Y1–Y1 pairs at 3.44 Å and 2/3 at 10.56 Å", "energy_meV_per_magnetic_atom": 12.0}, {"order": "spins opposed in half of the Y1–Y1 pairs at 3.44 Å and none at 10.56 Å (0.2 μB on Y)", "energy_meV_per_magnetic_atom": 15.8}]}, "structure": {"cell": {"a": 10.561, "c": 6.887}, "sites": [["Y", "2a", 0, 0, 0], ["Y", "2b", "1/3", "2/3", 0.1095], ["Y", "6c", 0.174, 0.826, 0.7682], ["Y", "6c", 0.4719, 0.5281, 0.4811], ["Cu", "2b", "1/3", "2/3", 0.7109], ["In", "6c", 0.165, 0.835, 0.2437]], "relaxed_in": "r²SCAN", "starting_structure": "a guess, made by putting other elements into another crystal's structure, and relaxing or resizing it with learned potentials"}, "ground_state": {"method": "r²SCAN", "program": "dft", "energy_above_hull_meV_per_atom": 0}, "notes_on_the_results": {"notes": ["By their coarse meshes of k-points, the list's energies can be several meV off.", "The magnetic order is undecided, since the lowest states are too close to rank with confidence. One of them has a net moment of 1.4 μB per formula unit, and the values are for another. Spins are parallel out to 10.33 Å, and opposed in 2/3 of the Y1–Y1 pairs at 10.56 Å and in 2/3 at 11.11 Å. The spins form alternating (100) layers, 9.1 Å apart.", "This is the lowest state found from seven collinear starts. The list's distances and energies, per magnetic atom, are from rougher runs with fewer k-points, on the structure relaxed from parallel spins. With the full k-points, and relaxed only where that promised a gain, this state lies 3.0 meV per magnetic atom below parallel spins. Relaxing this order promised next to no gain, so its structure is the one to which the parallel start relaxed. The list leaves out the state without moments, which lies at +29. The atoms that count as magnetic here are 1/8 of the Y."]}}